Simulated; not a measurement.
{"material": "P6₃/mmc CrSb(10-10) on P6₃mc BeO(10-10)", "family": "metals on semiconductors and insulators", "design": {"substrate": "BeO", "film": "CrSb", "fit": 1}, "method": "One abrupt interface between two stoichiometric slabs in vacuum, at 0 K, with the film strained to the substrate. Indices are on the axes of each space group's standard setting. Each crystal was relaxed beforehand in r²SCAN+rVV10 in VASP. The learned potential PET-MAD ranked its faces and endings, and with D3 chose the arrangement, and but for magnetic metals and some other magnets set the film's thinning and inner displacements and each slab's far face, which DFT holds as they are. r²SCAN+rVV10 in our DFT code (PAW, 480 eV, dipole correction) relaxed up to 6 Å on each side of the interface, and the same atoms of each slab alone, for up to three pairs of endings. The values are those of the pair with the highest work of separation less the cost of its two cuts, which is the potential's less what the bare slabs gain in DFT. Band edges are those of the unstrained bulk crystals in HSE06, plus any spin–orbit shift from r²SCAN in VASP, lined up by the atoms' potentials in each slab's middle, and followed to the interface along any field there.", "check_against_measurements": {"summary": "The barriers were compared with published measurements on 249 pairs, whatever face was measured and with a pair's two barriers related by its measured gap, and were 0.45 eV off for electrons and 0.53 for holes (root mean square), with the largest misses on wide gaps. Their differences between two substrates under one metal beat predicting none, though for electrons only narrowly without the gaps of over 5 eV, but those between two metals on one substrate didn't: they were 0.44 eV off against 0.38, though 70% of those measured at 0.2 eV or more had the right sign. The works were compared with those of 62 pairs, mostly from liquid drops on ceramics or glass and then raised by 28% (the median by which the solid metals' calculated surface energies exceed their liquids' measured surface tensions), and were 0.76 J/m² too high on average, most of all on nitrides, SiC and diamond, and their differences were worse than predicting none (1.04 against 0.54 J/m²). The dipole is unchecked. Where two metals' barriers were calculated to differ by 0.65 eV or more, the measured difference was typically a third of that, so a ranking of metals is the calculation's, and may not hold in real contacts. The 25 electron barriers that were calculated at 0.6 eV or less, with 1.5 eV or more for holes, were 0.5 eV too low on average. About a fifth of the library was added after this comparison: most of its magnets, ordered alloys and semimetals, every crystal of over 24 atoms, and those with Pr, Nd or a noble gas. Eleven electron barriers with those metals, seven of them Cr's, were then 0.77 eV off, or 0.43 without Cr on BN, which was 2.2 eV too low. Three more were stopped unfinished.", "properties": {"electron barrier": {"bar": "missed, with an error in a change of substrate of 0.63 eV, against a bar of 0.40 and 1.31 for predicting no change", "least_change_taken_as_resolved": "0.65 eV"}, "hole barrier": {"bar": "missed, with an error in a change of substrate of 0.80 eV, against a bar of 0.40 and 1.71 for predicting no change", "least_change_taken_as_resolved": "0.8 eV"}}, "failed": {"a barrier's change between two metals on one substrate": "an error of 0.44 eV, against a bar of 0.40 and 0.38 for predicting no change", "work of separation": "an error in a change of 1.04 J/m², against a bar of 0.45 and 0.54 for predicting no change"}}, "known_limit": "Against measurements of liquid metals on crystals with a gap, this method's works of separation did worse than predicting no change. They are those of ideal, clean faces, and can be many times the measured ones, above all on diamond, SiC and nitrides.", "warnings": ["r²SCAN often makes a magnetic metal's moments too large, as it may CrSb's.", "Nothing tests how far the two crystals would react in time, or whether this interface could be grown. Other faces, endings or oxygen contents can give very different values."], "substrate": {"formula": "BeO", "space_group": "P6_3mc", "lattice_lengths_A": [2.689, 2.689, 4.366], "face": "(10-10)", "cells_in_the_ending": 1, "outer_planes_before_relaxing": "BeO, BeO at 0.8 Å, BeO at 2.3 Å", "on_the_relaxed_bare_face": "each element's outermost atom lies at a depth of 0.0 Å for O and 0.2 Å for Be", "hse06_gap_eV": 9.59, "r2scan_rvv10_gap_without_spin_orbit_coupling_eV": 8.51, "spin_orbit_coupling_included": false, "bare_ionisation_energy_eV": 8.48, "bare_electron_affinity_eV": -1.11}, "film": {"formula": "CrSb", "space_group": "P6_3/mmc", "lattice_lengths_A": [4.161, 4.161, 5.501], "face": "(10-10)", "cells_in_the_ending": 1, "outer_planes_before_relaxing": "Sb, Cr₂ at 1.2 Å, Sb at 2.4 Å", "on_the_relaxed_bare_face": "each element's outermost atom lies at a depth of 0.0 Å for Sb and 1.1 Å for Cr", "space_group_note": "The group is that without the spins. The cell was relaxed in a magnetic order of lower symmetry.", "note": "The lattice lengths are the unstrained crystal's, and the bare levels the strained film's.", "bare_work_function_eV": 4.91}, "fit": "1 cell of CrSb(10-10) on 2 of BeO(10-10), with [1-210] along [0001], in 23.5 Å² and 72 atoms; the film is strained by +4.9% and −2.2% in the plane and −1.5% along its normal", "values": {"electron_barrier_eV": 6.27, "hole_barrier_eV": 3.32, "work_of_separation_J_per_m2": 0.4, "shortest_distance_across_A": 2.88, "interface_dipole_eV": -0.25}, "standard_errors": {}, "definitions": {"electron_barrier_eV": "The substrate's conduction edge less the Fermi level.", "hole_barrier_eV": "The Fermi level less the substrate's valence edge.", "work_of_separation_J_per_m2": "The energy to part the interface into two relaxed slabs, with the film still strained.", "shortest_distance_across_A": "The shortest distance between an atom of the substrate and one of the film.", "interface_dipole_eV": "How far joining raises the film's levels against the substrate's, from where a common vacuum level puts them."}, "search": ["the learned potential PET-MAD, with D3's dispersion, relaxed 32 placings, and has a work of separation of 0.51 J/m² for this one", "BeO ends, before relaxing and in one cell of its face, in BeO, BeO at 0.8 Å, BeO at 2.3 Å", "CrSb ends, before relaxing and in one cell of its face, in Sb, Cr₂ at 1.2 Å, Sb at 2.4 Å", "the potential has no spin, and was given V in place of Cr", "in the search, magnetic CrSb kept its bulk's structure throughout"], "other_endings": [], "bonding": "shortest distance across 2.88 Å (Sb–Be, the film's atom first); contacts within 1.17 times their covalent radii and 0.7 Å of both atoms' shortest: none", "magnetism": ["bulk CrSb is antiferromagnetic, with 3.4 µB on Cr, which came lowest from 6 collinear starts in VASP's r²SCAN before it was relaxed, by 107 meV for each magnetic atom; longer and non-collinear orders weren't tried, and the real crystal's may differ", "in our DFT code's spheres, which differ from VASP's, its magnetic atoms nearest the interface have 3.4 µB on Cr, against 3.4 µB on Cr at the bare face; inside the slab they have 3.2 µB on Cr", "CrSb's cells are counted as magnetic ones, and its slab's moments needn't cancel", "with spins started as in the bulk, the joined cell has 0.0 µB, and its parts 0.0"], "moments_of_the_structures_atoms_bohr_magnetons": [-0.0, -0.0, -0.0, -0.0, 0.0, -0.0, -0.0, -0.0, -0.0, -0.0, -0.0, 0.0, -0.0, 0.0, -0.0, -0.0, 0.0, -0.0, 0.0, -0.0, -0.0, -0.0, -0.0, -0.0, -0.0, 0.0, 0.0, 0.0, 0.0, 0.0, -0.0, -0.0, -0.0, -0.0, 0.0, -0.0, 0.0, -0.0, -0.0, 0.0, -0.0, -0.0, 0.0, 0.0, -0.0, 0.0, 0.0, 0.0, 0.0, 0.0, 0.0, 0.0, 0.0, -0.0, 0.0, -0.0, 0.0, 3.4, -3.4, -0.0, 0.0, 3.19, -3.19, -0.0, 0.0, 3.2, -3.2, 0.0, 0.0, 3.35, -3.35, 0.0], "structure": {"cell_A": [[0.0, 4.366, 0.0], [-5.377, 0.0, 0.0], [0.0, 0.0, 43.2]], "symbols": "Be O Be O Be O Be O Be O Be O Be O Be O Be O Be O Be O Be O Be O Be O Be O Be O Be O Be O Be O Be O Be O Be O Be O Be O Be O Be O Be O Be O Sb Cr Cr Sb Sb Cr Cr Sb Sb Cr Cr Sb Sb Cr Cr Sb", "substrate_atoms": 56, "positions_from_the_learned_potential_A": [[-0.0, 4.23, 6.77], [-0.0, 2.74, 6.55], [-1.35, 2.2, 7.18], [-1.35, 0.54, 7.25], [-1.34, 4.35, 8.87], [-1.35, 2.72, 8.84], [-0.0, 2.19, 9.59], [-0.0, 0.54, 9.6], [-0.0, 4.37, 11.15], [-0.0, 2.72, 11.15], [-1.34, 2.18, 11.93], [-1.34, 0.53, 11.93], [-1.34, 4.37, 13.48], [-1.34, 2.72, 13.48], [-0.0, 2.18, 14.26], [-0.0, 0.53, 14.26], [-0.0, 4.37, 15.81], [-0.0, 2.72, 15.81], [-1.34, 2.18, 16.58], [-1.34, 0.53, 16.58], [-1.34, 0.01, 18.12], [-1.34, 2.72, 18.15], [-2.69, 2.17, 18.85], [-2.69, 0.54, 18.91], [-5.35, 0.02, 20.5], [-0.0, 2.73, 20.5], [-1.34, 2.09, 20.98], [-1.35, 0.57, 21.19], [-2.69, 4.23, 6.77], [-2.69, 2.74, 6.55], [-4.03, 2.2, 7.18], [-4.04, 0.54, 7.25], [-4.03, 4.35, 8.87], [-4.03, 2.72, 8.84], [-2.69, 2.19, 9.59], [-2.69, 0.54, 9.6], [-2.69, 4.37, 11.15], [-2.69, 2.72, 11.15], [-4.03, 2.18, 11.93], [-4.03, 0.53, 11.93], [-4.03, 4.37, 13.48], [-4.03, 2.72, 13.48], [-2.69, 2.18, 14.26], [-2.69, 0.53, 14.26], [-2.69, 4.37, 15.81], [-2.69, 2.72, 15.81], [-4.03, 2.18, 16.58], [-4.03, 0.53, 16.58], [-4.03, 0.01, 18.12], [-4.03, 2.72, 18.15], [-5.38, 2.17, 18.85], [-0.0, 0.54, 18.91], [-2.72, 0.02, 20.5], [-2.69, 2.74, 20.5], [-4.03, 2.06, 21.0], [-4.03, 0.57, 21.18], [-4.02, 2.54, 36.65], [-5.37, 0.35, 35.47], [-2.68, 0.35, 35.47], [-1.33, 2.54, 34.29], [-4.02, 0.35, 33.1], [-5.37, 2.54, 31.92], [-2.68, 2.54, 31.92], [-1.33, 0.35, 30.74], [-4.02, 2.54, 29.55], [-5.37, 0.35, 28.37], [-2.68, 0.35, 28.37], [-1.33, 2.54, 27.19], [-4.02, 0.35, 26.0], [-5.37, 2.54, 24.82], [-2.68, 2.54, 24.82], [-1.33, 0.35, 23.64]], "relaxed_positions_A": [[-0.0, 4.23, 6.77], [-0.0, 2.74, 6.55], [-1.35, 2.2, 7.18], [-1.35, 0.54, 7.25], [-1.34, 4.35, 8.87], [-1.35, 2.72, 8.84], [-0.0, 2.19, 9.59], [0.0, 0.54, 9.6], [0.0, 4.37, 11.15], [0.0, 2.72, 11.15], [-1.34, 2.18, 11.93], [-1.34, 0.53, 11.93], [-1.34, 4.37, 13.48], [-1.34, 2.72, 13.48], [0.0, 2.18, 14.26], [0.0, 0.53, 14.26], [0.0, 4.37, 15.81], [0.0, 2.72, 15.81], [-1.34, 2.18, 16.58], [-1.34, 0.53, 16.58], [-1.34, 0.01, 18.15], [-1.34, 2.72, 18.14], [-2.69, 2.17, 18.89], [-2.69, 0.54, 18.91], [-5.38, 0.02, 20.56], [0.0, 2.72, 20.5], [-1.35, 2.08, 21.06], [-1.34, 0.57, 21.19], [-2.69, 4.23, 6.77], [-2.69, 2.74, 6.55], [-4.03, 2.2, 7.18], [-4.04, 0.54, 7.25], [-4.03, 4.35, 8.87], [-4.03, 2.72, 8.84], [-2.69, 2.19, 9.59], [-2.69, 0.54, 9.6], [-2.69, 4.37, 11.15], [-2.69, 2.72, 11.15], [-4.03, 2.18, 11.93], [-4.03, 0.53, 11.93], [-4.03, 4.37, 13.48], [-4.03, 2.72, 13.48], [-2.69, 2.18, 14.26], [-2.69, 0.53, 14.26], [-2.69, 4.37, 15.81], [-2.69, 2.72, 15.81], [-4.03, 2.18, 16.58], [-4.03, 0.53, 16.58], [-4.03, 0.01, 18.15], [-4.03, 2.72, 18.14], [-5.38, 2.17, 18.89], [0.0, 0.54, 18.91], [-2.69, 0.02, 20.56], [-2.69, 2.73, 20.5], [-4.03, 2.06, 21.0], [-4.03, 0.57, 21.23], [-4.04, 0.96, 36.64], [-5.39, -1.22, 35.46], [-2.7, -1.22, 35.46], [-1.35, 0.96, 34.27], [-4.04, -1.22, 33.09], [-5.39, 0.96, 31.91], [-2.7, 0.96, 31.91], [-1.35, -1.22, 30.72], [-4.04, 0.96, 29.54], [-5.37, -1.23, 28.35], [-2.71, -1.23, 28.35], [-1.35, 0.95, 27.25], [-4.04, -1.29, 25.87], [-5.4, 0.89, 24.83], [-2.69, 0.89, 24.82], [-1.35, -1.3, 23.77]], "largest_force_eV_per_A": 0.07}, "run_times": ["structure search with the learned potential PET-MAD and D3 (72 atoms): 173 s on 16 vCPUs (AMD EPYC).", "r²SCAN+rVV10 potentials and edges of a bulk crystal in our DFT code (4 atoms): 3 s on 16 vCPUs (AMD EPYC).", "HSE06 band edges of a bulk crystal in our DFT code (4 atoms): 4 s on 16 vCPUs (AMD EPYC).", "r²SCAN+rVV10 relaxation of a slab in our DFT code, 4 runs (16 to 72 atoms): 28 to 1,086 s each on 16 vCPUs (AMD EPYC, Intel Xeon).", "r²SCAN+rVV10 single point of a slab in our DFT code, 3 runs (16 to 72 atoms): 32 to 164 s each on 16 vCPUs (AMD EPYC, Intel Xeon)."]}